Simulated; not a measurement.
{"property": "how strain changes a point defect's energies", "host": "wurtzite BeO", "formula": "BeO", "defect": "B on a site of Be paired with a vacancy of Be", "symbol": "B_Be–v_Be", "method": "Plane-wave PAW DFT, in a supercell of 300 sites with one k-point at Γ, Gaussian smearing of 0.01 eV and no symmetry, at 0 K and without vibrations, dispersion or spin–orbit coupling. Each charge starts from its own lowest site, structure and spin, which a search of many sites, rebonded shapes and random moves had found in r²SCAN and HSE06, without strain and with an older build. HSE06 relaxed the atoms to 0.005 eV/Å without strain, and to 0.01 at each strain of the series. DD-r²SCAN and r²SCAN each moved the atoms again, without strain. Each method has its own lattice and elastic constants, and its cutoff's middle is 510 eV in HSE06, 570 eV in DD-r²SCAN and 570 eV in r²SCAN. DD-r²SCAN is a dielectric-dependent global hybrid on r²SCAN, whose 33.8% of exact exchange is the inverse of r²SCAN's optical permittivity. G₀W₀ gives only the slope of the host's gap, on r²SCAN's orbitals and lattice and among 6×6×4 k-points. Each relaxed cell was searched for lower electronic states, with an open shell's net spin held. A strained one starts from the unstrained structure and magnetic order, so another form may come lower under strain. Dipoles come from the stress less the perfect supercell's, averaged over the defect's own symmetry. Charged formation energies have Kumagai and Oba's correction, with r²SCAN's static permittivity and its slope in the strain. Their dipoles take the band edge's own slope, in place of the program's estimated offset.", "known_error": "Against measurements, and as a share of their mean size, HSE06 missed the volumes of 12 dopants in Si, Ge, GaAs and diamond by 20% on average, the pressure shifts of 16 levels in Si, Ge, GaAs and InP by 19%, and the traceless dipoles of 6 defects in Si and diamond by 26%, with every clear sign right. Most of those levels' shifts are largely the band's own. No other host was checked, and so no oxide or nitride.", "definitions": "Strain and stress are positive in tension. The conventional cell's a lies along x and its b in the plane of x and y, and tensors are listed as xx, yy, zz, yz, xz and xy. The elastic dipole is minus the formation energy's slope in the strain, with the atoms' chemical potentials fixed. The relaxation volume is that energy's slope in the pressure, where 1 Å³ is 6.24 meV/GPa. It's the crystal's change of volume at a fixed number of sites. An atom's listed neighbours are only its nearest, and may leave out bonds that are over about a tenth longer. So these volumes and the series leave out the new site that a vacancy's atom may take elsewhere, which its formation volume and enthalpy would include. A charged defect's values depend on where its electrons go, and have the Fermi level tied to the valence band's top unless they name the conduction band. Where a strain splits either edge, dipoles and slopes take its mean, while the series takes the highest valence state and the lowest conduction one. Under biaxial strain the crystal is a film on the named plane with a free face, and under uniaxial stress a bar along the named direction with free sides, both by linear elasticity. Slopes are for the printed orientation under each equivalent plane or direction. The series takes at each sign the one that lowers the energy most, as if the defect could turn. Each charge is oriented and turned by itself, so the difference of two charges' printed slopes needn't be a level's. The values hold only for the printed form and its copies under the host's symmetry. Any form on an unlike site or along an unlike bond (basal instead of along c, or the reverse) wasn't strained, though it can lie close in energy and have slopes of the other sign.", "notes": ["By the search it can also take the charge -5, -3 and +2, at which it wasn't strained."], "host_crystal": {"space_group": "P6_3mc", "a_b_c_Å": {"HSE06": [2.684, 2.684, 4.357], "DD-r²SCAN": [2.669, 2.669, 4.333], "r²SCAN": [2.691, 2.691, 4.371]}, "volume_per_atom_Å3": {"HSE06": 6.8, "DD-r²SCAN": 6.68, "r²SCAN": 6.85}, "bulk_modulus_GPa": {"HSE06": 228, "DD-r²SCAN": 240, "r²SCAN": 225}, "elastic_constants_in_HSE06_GPa": {"C11": 464, "C12": 128, "C13": 91, "C33": 503, "C44": 150, "C66": 168}, "band_gap_eV": {"HSE06": 9.65, "DD-r²SCAN": 12.01, "r²SCAN": 8.56}, "gap_under_pressure_meV_per_GPa": {"HSE06": 50.0, "DD-r²SCAN": 50.8, "r²SCAN": 49.3, "G₀W₀": 54.0}, "dipole_to_add_per_unit_charge_for_the_conduction_band_in_HSE06_eV": [12.8, 12.8, 8.6, 0.0, 0.0, 0.0]}, "states": [{"charge": 1, "net_spin_μB": 2, "structure_in_HSE06": {"point_group_within_0.04_Å": "1", "in_words": "One B has 4 O at 1.43 to 1.53 Å, and lies on a site of Be, which in the perfect crystal has 4 neighbours at a mean 1.64 Å. A site of Be, which in the perfect crystal has 4 neighbours at a mean 1.64 Å, is empty, with 4 O at 1.73 to 1.84 Å from its middle. The largest moments, in μB, are 0.71 on O, 0.70 on O and 0.22 on O.", "nearest_atoms_Å": ["B 0.69 -1.15 -0.01", "O 0.77 0.17 -0.53", "O 1.91 -1.93 -0.48", "O 0.66 -1.17 1.51", "O -0.57 -1.88 -0.49", "O -0.72 1.18 1.73", "O -2.18 0.31 -0.56", "O -0.70 2.89 -0.56"]}, "Bader_charges_and_volumes_in_HSE06": "B +2.41 e and 1.2 Å³; the perfect host's Be +1.75 e and 1.4 Å³; the perfect host's O -1.75 e and 12.2 Å³", "elastic_dipole_eV": {"HSE06": [-2.1, -1.7, 3.5, 0.9, -1.1, -2.4], "DD-r²SCAN": [-2.0, -1.2, 5.4, 0.9, -0.8, -2.1], "r²SCAN": [-2.0, -2.5, 2.0, 0.5, -0.7, -2.9]}, "relaxation_volume_Å3": {"HSE06": -0.1, "DD-r²SCAN": 0.5, "r²SCAN": -0.6}, "relaxation_volume_with_the_Fermi_level_at_the_conduction_band_Å3": {"HSE06": 7.9, "DD-r²SCAN": 8.6, "r²SCAN": 7.3}, "slopes_of_the_formation_energy": {"meV_per_%_of_biaxial_strain": {"(0 0 1)": {"HSE06": 50, "DD-r²SCAN": 51, "r²SCAN": 52}}, "meV_per_%_of_strain_under_uniaxial_stress": {"[1 0 0]": {"HSE06": 21, "DD-r²SCAN": 25, "r²SCAN": 16}, "[1 1 0]": {"HSE06": 44, "DD-r²SCAN": 39, "r²SCAN": 53}, "[0 1 0]": {"HSE06": -8, "DD-r²SCAN": -6, "r²SCAN": -10}}}}, {"charge": 0, "net_spin_μB": 1, "structure_in_HSE06": {"point_group_within_0.04_Å": "m", "in_words": "One B has 4 O at 1.42 to 1.53 Å, and lies on a site of Be, which in the perfect crystal has 4 neighbours at a mean 1.64 Å. A site of Be, which in the perfect crystal has 4 neighbours at a mean 1.64 Å, is empty, with 4 O at 1.77 to 1.86 Å from its middle. The largest moments, in μB, are 0.73 on O.", "nearest_atoms_Å": ["B 0.68 -0.39 -1.07", "O 0.80 -0.46 0.35", "O -0.55 0.32 -1.58", "O 0.67 -1.82 -1.63", "O 1.91 0.33 -1.63", "O -0.68 2.08 0.53", "O -2.14 -0.46 0.53", "O -0.70 0.40 2.92"]}, "Bader_charges_and_volumes_in_HSE06": "B +2.41 e and 1.2 Å³", "elastic_dipole_eV": {"HSE06": [1.2, 1.4, -2.9, 1.0, -1.6, 0.1], "DD-r²SCAN": [1.3, 1.5, -2.9, 0.9, -1.5, 0.1], "r²SCAN": [-0.1, 0.3, -2.9, 1.1, -1.9, 0.3]}, "relaxation_volume_Å3": {"HSE06": -0.1, "DD-r²SCAN": 0.0, "r²SCAN": -0.7}, "slopes_of_the_formation_energy": {"meV_per_%_of_biaxial_strain": {"(0 0 1)": {"HSE06": -37, "DD-r²SCAN": -38, "r²SCAN": -12}}, "meV_per_%_of_strain_under_uniaxial_stress": {"[1 0 0], [0 1 0]": {"HSE06": -13, "DD-r²SCAN": -13, "r²SCAN": -2}, "[1 1 0]": {"HSE06": -16, "DD-r²SCAN": -16, "r²SCAN": -9}}}}, {"charge": -1, "net_spin_μB": 0, "structure_in_HSE06": {"point_group_within_0.1_Å": "m", "in_words": "One B has 4 O at 1.42 to 1.54 Å, and lies on a site of Be, which in the perfect crystal has 4 neighbours at a mean 1.64 Å. A site of Be, which in the perfect crystal has 4 neighbours at a mean 1.64 Å, is empty, with 4 O at 1.81 to 1.86 Å from its middle.", "nearest_atoms_Å": ["B 0.68 -0.39 -1.07", "O 0.80 -0.46 0.34", "O -0.55 0.32 -1.59", "O 0.67 -1.83 -1.64", "O 1.92 0.33 -1.64", "O -0.68 2.11 0.49", "O -0.68 0.39 2.89", "O -2.17 -0.47 0.49"]}, "Bader_charges_and_volumes_in_HSE06": "B +2.41 e and 1.2 Å³", "elastic_dipole_eV": {"HSE06": [3.2, 3.4, -2.5, 0.6, -1.0, 0.2], "DD-r²SCAN": [3.0, 3.2, -2.7, 0.6, -1.0, 0.2], "r²SCAN": [2.9, 3.1, -3.0, 0.6, -1.0, 0.2]}, "relaxation_volume_Å3": {"HSE06": 1.0, "DD-r²SCAN": 0.8, "r²SCAN": 0.7}, "relaxation_volume_with_the_Fermi_level_at_the_conduction_band_Å3": {"HSE06": -7.1, "DD-r²SCAN": -7.4, "r²SCAN": -7.2}, "slopes_of_the_formation_energy": {"meV_per_%_of_biaxial_strain": {"(0 0 1)": {"HSE06": -74, "DD-r²SCAN": -71, "r²SCAN": -70}}, "meV_per_%_of_strain_under_uniaxial_stress": {"[1 0 0], [0 1 0]": {"HSE06": -27, "DD-r²SCAN": -26, "r²SCAN": -25}, "[1 1 0]": {"HSE06": -30, "DD-r²SCAN": -29, "r²SCAN": -29}}}}], "levels": [{"transition": "(+1/0)", "notes": ["These charges' lowest forms are different centres, on unlike sites, along unlike axes or with their parts exchanged. So this level and its shifts hold only if the defect can move from one to the other."], "above_the_valence_band_eV": {"HSE06": 1.2, "DD-r²SCAN": 2.39, "r²SCAN": 0.58}, "growth_of_its_distance_from_the_valence_band_meV_per_GPa": {"HSE06": 0, "DD-r²SCAN": -3, "r²SCAN": 0}, "growth_of_its_distance_from_the_conduction_band_meV_per_GPa": {"HSE06": 50, "DD-r²SCAN": 54, "r²SCAN": 50}}, {"transition": "(0/-1)", "above_the_valence_band_eV": {"HSE06": 1.89, "DD-r²SCAN": 3.11, "r²SCAN": 1.31}, "growth_of_its_distance_from_the_valence_band_meV_per_GPa": {"HSE06": 6, "DD-r²SCAN": 5, "r²SCAN": 8}, "growth_of_its_distance_from_the_conduction_band_meV_per_GPa": {"HSE06": 44, "DD-r²SCAN": 46, "r²SCAN": 41}}], "agreement_of_the_methods": "Each of the defect's volumes and slopes has 3 methods. Of the 16 that aren't close to zero, they agree on every sign, and their range is a median 21% of the largest size. They agree on the order of the charges' volumes.", "series_in_HSE06": {"hydrostatic_pressure": {"volume_change_%": [-1.5, 0.0, 1.5], "pressure_GPa": [3.52, 0.0, -3.31], "band_gap_eV": [9.822, 9.65, 9.482], "charge_+1": {"change_in_formation_energy_meV": [-7, 0, -4], "the_same_at_the_conduction_band_meV": [165, 0, -172], "mean_distance_from_B_to_its_4_nearest_O_Å": [1.496, 1.501, 1.506], "mean_distance_from_an_empty_site_of_Be_to_its_neighbours_Å": [1.777, 1.802, 1.826]}, "charge_0": {"change_in_formation_energy_meV": [-6, 0, -3], "mean_distance_from_B_to_its_4_nearest_O_Å": [1.497, 1.502, 1.506], "mean_distance_from_an_empty_site_of_Be_to_its_neighbours_Å": [1.79, 1.811, 1.832]}, "charge_-1": {"change_in_formation_energy_meV": [16, 0, -23], "mean_distance_from_B_to_its_4_nearest_O_Å": [1.497, 1.502, 1.507], "mean_distance_from_an_empty_site_of_Be_to_its_neighbours_Å": [1.806, 1.826, 1.846]}, "(+1/0)_between_different_centres_above_the_valence_band_eV": [1.203, 1.203, 1.204], "(0/-1)_above_the_valence_band_eV": [1.911, 1.89, 1.87]}, "biaxial_strain_on_(0 0 1)": {"strain_%": [-2.0, -1.0, 0.0, 1.0, 2.0], "stress_GPa": [-12.24, -5.85, 0.0, 5.35, 10.21], "volume_change_per_unit_strain": 1.64, "band_gap_eV": [9.956, 9.838, 9.65, 9.426, 9.205], "rise_of_the_valence_top_beyond_its_mean_slope_meV": [127, 33, 0, -5, -15], "charge_+1": {"change_in_formation_energy_meV": [-17, -28, 0, 36, 47], "the_same_at_the_conduction_band_meV": [289, 161, 0, -188, -398], "mean_distance_from_B_to_its_4_nearest_O_Å": [1.492, 1.496, 1.501, 1.505, 1.509], "mean_distance_from_an_empty_site_of_Be_to_its_neighbours_Å": [1.756, 1.779, 1.802, 1.824, 1.849]}, "charge_0": {"change_in_formation_energy_meV": [41, 29, 0, -44, -104], "mean_distance_from_B_to_its_4_nearest_O_Å": [1.49, 1.496, 1.502, 1.507, 1.513], "mean_distance_from_an_empty_site_of_Be_to_its_neighbours_Å": [1.775, 1.793, 1.811, 1.83, 1.85]}, "charge_-1": {"change_in_formation_energy_meV": [-15, 32, 0, -78, -166], "mean_distance_from_B_to_its_4_nearest_O_Å": [1.49, 1.496, 1.502, 1.508, 1.513], "mean_distance_from_an_empty_site_of_Be_to_its_neighbours_Å": [1.784, 1.805, 1.826, 1.848, 1.872]}, "(+1/0)_between_different_centres_above_the_valence_band_eV": [1.26, 1.259, 1.203, 1.122, 1.052], "(0/-1)_above_the_valence_band_eV": [1.834, 1.893, 1.89, 1.856, 1.827]}, "uniaxial_stress_along_[1 0 0]_unless_another_is_named": {"strain_%": [-1.0, 0.0, 1.0], "stress_GPa": [-4.33, 0.0, 4.08], "volume_change_per_unit_strain": 0.62, "band_gap_eV": [9.714, 9.65, 9.565], "rise_of_the_valence_top_beyond_its_mean_slope_meV": [18, 0, -1], "charge_+1": {"direction": ["[1 1 0]", null, "[0 1 0]"], "change_in_formation_energy_meV": [-30, 0, -13], "the_same_at_the_conduction_band_meV": [34, 0, -98], "mean_distance_from_B_to_its_4_nearest_O_Å": [1.499, 1.501, 1.501], "mean_distance_from_an_empty_site_of_Be_to_its_neighbours_Å": [1.79, 1.802, 1.81]}, "charge_0": {"direction": ["[1 0 0]", null, "[1 1 0]"], "change_in_formation_energy_meV": [10, 0, -18], "mean_distance_from_B_to_its_4_nearest_O_Å": [1.5, 1.502, 1.504], "mean_distance_from_an_empty_site_of_Be_to_its_neighbours_Å": [1.804, 1.811, 1.818]}, "charge_-1": {"direction": ["[1 0 0]", null, "[1 1 0]"], "change_in_formation_energy_meV": [5, 0, -32], "mean_distance_from_B_to_its_4_nearest_O_Å": [1.5, 1.502, 1.504], "mean_distance_from_an_empty_site_of_Be_to_its_neighbours_Å": [1.818, 1.826, 1.835]}, "(+1/0)_between_different_centres_above_the_valence_band_eV": [1.242, 1.203, 1.197], "(0/-1)_above_the_valence_band_eV": [1.885, 1.89, 1.876]}}, "run_times": ["HSE06 relaxation and search for lower states of the perfect supercell, in the DFT code (300 atoms): 28 s on one H200.", "HSE06 relaxation and search for lower states, in the DFT code, 3 runs (299 atoms): 25 to 31 s each on one H100.", "HSE06 relaxations and searches for lower states under strain of the perfect supercell, in the DFT code, 5 runs (300 atoms): 34 to 61 s each on one H200.", "HSE06 relaxations and searches for lower states under strain, in the DFT code, 3 runs (299 atoms): 137 to 161 s each on one H100.", "DD-r²SCAN relaxation and search for lower states of the perfect supercell, in the DFT code (300 atoms): 45 s on one H200.", "DD-r²SCAN relaxation and search for lower states, in the DFT code, 3 runs (299 atoms): 37 to 44 s each on one H100.", "r²SCAN relaxation and search for lower states of the perfect supercell, in the DFT code (300 atoms): 181 s on 8 vCPUs (AMD EPYC).", "r²SCAN relaxation and search for lower states, in the DFT code, 3 runs (299 atoms): 336 to 470 s each on 8 vCPUs (Intel Xeon)."]}